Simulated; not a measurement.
{"material": "I4/mmm Pt₂Si(101) on C2/c ZnSiO₃(110)", "family": "metals on semiconductors and insulators", "design": {"substrate": "ZnSiO3", "film": "Pt2Si", "fit": 1}, "method": "One abrupt interface between two stoichiometric slabs in vacuum, at 0 K, with the film strained to the substrate. Indices are on the axes of each space group's standard setting. Each crystal was relaxed beforehand in r²SCAN+rVV10 in VASP. The learned potential PET-MAD ranked its faces and endings, and with D3 chose the arrangement, and but for magnetic metals and some other magnets set the film's thinning and inner displacements and each slab's far face, which DFT holds as they are. r²SCAN+rVV10 in our DFT code (PAW, 480 eV, dipole correction) relaxed up to 6 Å on each side of the interface, and the same atoms of each slab alone, for up to three pairs of endings. The values are those of the pair with the highest work of separation less the cost of its two cuts, which is the potential's less what the bare slabs gain in DFT. Band edges are those of the unstrained bulk crystals in HSE06, plus any spin–orbit shift from r²SCAN in VASP, lined up by the atoms' potentials in each slab's middle, and followed to the interface along any field there.", "check_against_measurements": {"summary": "The barriers were compared with published measurements on 249 pairs, whatever face was measured and with a pair's two barriers related by its measured gap, and were 0.45 eV off for electrons and 0.53 for holes (root mean square), with the largest misses on wide gaps. Their differences between two substrates under one metal beat predicting none, though for electrons only narrowly without the gaps of over 5 eV, but those between two metals on one substrate didn't: they were 0.44 eV off against 0.38, though 70% of those measured at 0.2 eV or more had the right sign. The works were compared with those of 62 pairs, mostly from liquid drops on ceramics or glass and then raised by 28% (the median by which the solid metals' calculated surface energies exceed their liquids' measured surface tensions), and were 0.76 J/m² too high on average, most of all on nitrides, SiC and diamond, and their differences were worse than predicting none (1.04 against 0.54 J/m²). The dipole is unchecked. Where two metals' barriers were calculated to differ by 0.65 eV or more, the measured difference was typically a third of that, so a ranking of metals is the calculation's, and may not hold in real contacts. The 25 electron barriers that were calculated at 0.6 eV or less, with 1.5 eV or more for holes, were 0.5 eV too low on average. About a fifth of the library was added after this comparison: most of its magnets, ordered alloys and semimetals, every crystal of over 24 atoms, and those with Pr, Nd or a noble gas. Eleven electron barriers with those metals, seven of them Cr's, were then 0.77 eV off, or 0.43 without Cr on BN, which was 2.2 eV too low. Three more were stopped unfinished.", "properties": {"electron barrier": {"bar": "missed, with an error in a change of substrate of 0.63 eV, against a bar of 0.40 and 1.31 for predicting no change", "least_change_taken_as_resolved": "0.65 eV"}, "hole barrier": {"bar": "missed, with an error in a change of substrate of 0.80 eV, against a bar of 0.40 and 1.71 for predicting no change", "least_change_taken_as_resolved": "0.8 eV"}}, "failed": {"a barrier's change between two metals on one substrate": "an error of 0.44 eV, against a bar of 0.40 and 0.38 for predicting no change", "work of separation": "an error in a change of 1.04 J/m², against a bar of 0.45 and 0.54 for predicting no change"}}, "known_limit": "Against measurements of liquid metals on crystals with a gap, this method's works of separation did worse than predicting no change. They are those of ideal, clean faces, and can be many times the measured ones, above all on diamond, SiC and nitrides.", "warnings": ["Nothing tests how far the two crystals would react in time, or whether this interface could be grown. Other faces, endings or oxygen contents can give very different values."], "substrate": {"formula": "ZnSiO3", "space_group": "C2/c", "lattice_lengths_A": [9.714, 9.108, 5.284], "face": "(110)", "cells_in_the_ending": 1, "outer_planes_before_relaxing": "O, ZnO at 0.5 Å, ZnSiO at 1.2 Å, O at 1.9 Å", "on_the_relaxed_bare_face": "each element's outermost atom lies at a depth of 0.0 Å for O, 0.6 Å for Zn and 1.0 Å for Si", "hse06_gap_eV": 5.55, "r2scan_rvv10_gap_without_spin_orbit_coupling_eV": 4.15, "spin_orbit_coupling_included": true, "bare_ionisation_energy_eV": 9.29, "bare_electron_affinity_eV": 3.74}, "film": {"formula": "Pt2Si", "space_group": "I4/mmm", "lattice_lengths_A": [3.938, 3.938, 5.954], "face": "(101)", "cells_in_the_ending": 1, "outer_planes_before_relaxing": "Pt, Si at 0.8 Å, Pt at 1.6 Å", "on_the_relaxed_bare_face": "each element's outermost atom lies at a depth of 0.0 Å for Pt and 0.6 Å for Si", "note": "The lattice lengths are the unstrained crystal's, and the bare levels the strained film's.", "bare_work_function_eV": 4.97}, "fit": "5 cells of Pt₂Si(101) on 2 of ZnSiO₃(110), with [1-3-1] along [1-10], in 67.9 Å² and 180 atoms; the film is strained by +0.4% and −3.7% in the plane and +2.4% along its normal", "values": {"electron_barrier_eV": 2.16, "hole_barrier_eV": 3.39, "work_of_separation_J_per_m2": 1.02, "shortest_distance_across_A": 1.71, "interface_dipole_eV": -0.93}, "standard_errors": {}, "definitions": {"electron_barrier_eV": "The substrate's conduction edge less the Fermi level.", "hole_barrier_eV": "The Fermi level less the substrate's valence edge.", "work_of_separation_J_per_m2": "The energy to part the interface into two relaxed slabs, with the film still strained.", "shortest_distance_across_A": "The shortest distance between an atom of the substrate and one of the film.", "interface_dipole_eV": "How far joining raises the film's levels against the substrate's, from where a common vacuum level puts them."}, "search": ["the learned potential PET-MAD, with D3's dispersion, relaxed 32 placings, and has a work of separation of 1.11 J/m² for this one", "ZnSiO₃ ends, before relaxing and in one cell of its face, in O, ZnO at 0.5 Å, ZnSiO at 1.2 Å, O at 1.9 Å", "Pt₂Si ends, before relaxing and in one cell of its face, in Pt, Si at 0.8 Å, Pt at 1.6 Å"], "other_endings": [], "bonding": "shortest distance across 1.71 Å (Si–O, the film's atom first); contacts within 1.17 times their covalent radii and 0.7 Å of both atoms' shortest: Si–O 1.5 per nm² at 1.71 Å, Pt–O 1.5 per nm² at 2.14 Å, Pt–Zn 4.4 per nm² at 2.59–2.74 Å", "structure": {"cell_A": [[-1.743, 6.426, 0.0], [-10.567, 0.0, 0.0], [0.0, 0.0, 46.08]], "symbols": "O Zn O O Si Zn O O O Si Si O O O Zn Si O O Zn O O Zn O O Si Zn O O O Si Si O O O Zn Si O O Zn O O Zn O O Si Zn O O O Si Si O O O Zn Si O O Zn O O Zn O O Si Zn O O O Si Si O O O Zn Si O O Zn O O Zn O O Si Zn O O O Si Si O O O Zn Si O O Zn O O Zn O O Si Zn O O O Si Si O O O Zn Si O O Zn O Pt Si Pt Pt Si Pt Pt Si Pt Pt Si Pt Pt Si Pt Pt Si Pt Pt Si Pt Pt Si Pt Pt Si Pt Pt Si Pt Pt Si Pt Pt Si Pt Pt Si Pt Pt Si Pt Pt Si Pt Pt Si Pt Pt Si Pt Pt Si Pt Pt Si Pt Pt Si Pt", "substrate_atoms": 120, "positions_from_the_learned_potential_A": [[-4.95, 5.27, 7.07], [-3.86, 0.52, 7.72], [-4.87, 2.44, 7.58], [-2.0, 6.35, 8.5], [-4.85, 4.02, 8.05], [-0.99, 1.72, 8.75], [-3.57, 4.19, 9.07], [-2.75, 1.09, 9.28], [-6.23, 3.98, 9.05], [-2.2, 5.01, 9.36], [-3.2, 1.4, 10.8], [-4.73, 2.02, 10.78], [-2.31, 5.38, 10.93], [-2.07, 2.47, 11.32], [-3.91, 4.83, 11.77], [-5.84, 2.44, 11.93], [-3.17, 0.18, 11.88], [-5.47, 3.92, 12.44], [-6.55, 5.7, 12.64], [-0.5, 1.28, 13.06], [-2.93, 5.03, 13.56], [-2.16, 0.61, 13.98], [-3.25, 2.39, 14.19], [-5.57, 6.12, 14.65], [-2.94, 3.88, 14.72], [-4.81, 1.47, 14.83], [-1.47, 3.9, 15.43], [-1.08, 0.83, 15.75], [-4.11, 4.26, 15.79], [-5.58, 4.98, 15.81], [-1.39, 1.36, 17.24], [-2.86, 2.08, 17.26], [-5.89, 5.51, 17.3], [-5.5, 2.44, 17.62], [-2.16, 4.87, 18.22], [-4.03, 2.46, 18.33], [-1.4, 0.21, 18.4], [-3.72, 3.95, 18.86], [-4.81, 5.73, 19.07], [-4.04, 1.31, 19.49], [-6.47, 5.06, 19.99], [-0.42, 0.64, 20.41], [-1.52, 2.43, 20.61], [-3.82, 6.17, 21.13], [-1.23, 3.92, 21.15], [-3.06, 1.5, 21.25], [-5.02, 3.95, 21.88], [-4.59, 0.8, 22.15], [-2.38, 4.32, 22.25], [-3.87, 5.03, 22.3], [-4.95, 1.26, 23.65], [-1.16, 2.11, 23.53], [-4.16, 5.55, 23.8], [-3.82, 2.37, 24.08], [-5.51, 5.04, 25.16], [-2.3, 2.48, 24.66], [-5.03, 0.11, 24.78], [-1.98, 4.0, 25.14], [-3.08, 5.9, 25.53], [-2.08, 1.43, 25.86], [-10.23, 5.27, 7.07], [-9.14, 0.52, 7.72], [-10.16, 2.44, 7.58], [-7.29, 6.35, 8.5], [-10.14, 4.02, 8.05], [-6.28, 1.72, 8.75], [-8.86, 4.19, 9.07], [-8.03, 1.09, 9.28], [-11.51, 3.98, 9.05], [-7.48, 5.01, 9.36], [-8.48, 1.4, 10.8], [-10.01, 2.02, 10.78], [-7.59, 5.38, 10.93], [-7.35, 2.47, 11.32], [-9.19, 4.83, 11.77], [-11.12, 2.44, 11.93], [-8.46, 0.18, 11.88], [-10.75, 3.92, 12.44], [-11.83, 5.7, 12.64], [-5.78, 1.28, 13.06], [-8.22, 5.03, 13.56], [-7.45, 0.61, 13.98], [-8.53, 2.39, 14.19], [-10.86, 6.12, 14.65], [-8.22, 3.88, 14.72], [-10.09, 1.47, 14.83], [-6.75, 3.9, 15.43], [-6.37, 0.83, 15.75], [-9.4, 4.26, 15.79], [-10.86, 4.98, 15.81], [-6.68, 1.36, 17.24], [-8.14, 2.08, 17.26], [-11.17, 5.51, 17.3], [-10.78, 2.44, 17.62], [-7.45, 4.87, 18.22], [-9.32, 2.46, 18.33], [-6.68, 0.21, 18.4], [-9.01, 3.95, 18.86], [-10.09, 5.73, 19.07], [-9.32, 1.31, 19.49], [-11.76, 5.06, 19.99], [-5.71, 0.64, 20.41], [-6.75, 2.42, 20.58], [-9.1, 6.16, 21.13], [-6.46, 3.91, 21.14], [-8.31, 1.53, 21.22], [-10.35, 3.97, 21.9], [-9.86, 0.89, 22.12], [-7.69, 4.22, 22.19], [-9.12, 4.98, 22.24], [-10.25, 1.41, 23.59], [-6.46, 1.92, 23.55], [-9.43, 5.43, 23.78], [-9.08, 2.47, 24.04], [-11.16, 4.94, 24.33], [-7.56, 2.43, 24.62], [-10.3, 0.21, 24.67], [-7.12, 3.88, 25.16], [-8.32, 5.52, 25.44], [-7.58, 1.27, 25.81], [-10.26, 2.01, 39.01], [-8.01, 1.61, 38.43], [-11.42, 6.29, 37.46], [-8.03, 1.55, 35.87], [-11.39, 6.3, 35.01], [-10.19, 2.05, 34.17], [-11.3, 6.38, 32.52], [-10.09, 2.13, 31.66], [-7.84, 1.75, 30.84], [-10.0, 2.1, 29.19], [-10.67, 4.2, 28.32], [-11.35, 6.32, 27.68], [-9.19, 5.86, 39.01], [-6.95, 5.46, 38.43], [-8.61, 3.72, 37.46], [-6.96, 5.4, 35.87], [-8.58, 3.73, 35.01], [-9.12, 5.91, 34.17], [-8.49, 3.81, 32.52], [-9.05, 6.0, 31.64], [-6.82, 5.6, 30.81], [-9.06, 6.11, 29.16], [-7.93, 1.59, 27.44], [-8.47, 3.89, 27.64], [-3.57, 0.72, 39.01], [-1.32, 0.32, 38.43], [-4.73, 5.01, 37.46], [-1.34, 0.26, 35.87], [-4.7, 5.01, 35.01], [-3.5, 0.77, 34.17], [-4.61, 5.09, 32.52], [-3.42, 0.83, 31.69], [-1.13, 0.44, 30.84], [-3.37, 0.82, 29.27], [-3.98, 2.98, 28.28], [-4.54, 5.12, 27.56], [-6.38, 3.29, 39.01], [-4.14, 2.89, 38.43], [-5.8, 1.15, 37.46], [-4.15, 2.83, 35.87], [-5.76, 1.16, 35.01], [-6.31, 3.34, 34.17], [-5.67, 1.24, 32.52], [-6.25, 3.42, 31.67], [-4.0, 3.0, 30.85], [-6.23, 3.42, 29.24], [-6.79, 5.52, 28.27], [-5.58, 1.3, 27.78], [-2.5, 4.58, 39.01], [-10.82, 4.18, 38.43], [-1.92, 2.44, 37.46], [-10.84, 4.12, 35.87], [-1.89, 2.44, 35.01], [-2.43, 4.62, 34.17], [-1.8, 2.52, 32.52], [-2.34, 4.69, 31.69], [-10.61, 4.31, 30.81], [-2.34, 4.61, 29.27], [-1.2, 0.4, 28.39], [-1.73, 2.58, 27.6]], "relaxed_positions_A": [[-4.95, 5.27, 7.07], [-3.86, 0.52, 7.72], [-4.87, 2.44, 7.58], [-2.0, 6.35, 8.5], [-4.85, 4.02, 8.05], [-0.99, 1.72, 8.75], [-3.57, 4.19, 9.07], [-2.75, 1.09, 9.28], [-6.23, 3.98, 9.05], [-2.2, 5.01, 9.36], [-3.2, 1.4, 10.8], [-4.73, 2.02, 10.78], [-2.31, 5.38, 10.93], [-2.07, 2.47, 11.32], [-3.91, 4.83, 11.77], [-5.84, 2.44, 11.93], [-3.17, 0.18, 11.88], [-5.47, 3.92, 12.44], [-6.55, 5.7, 12.64], [-0.5, 1.28, 13.06], [-2.93, 5.03, 13.56], [-2.16, 0.61, 13.98], [-3.25, 2.39, 14.19], [-5.57, 6.12, 14.65], [-2.94, 3.88, 14.72], [-4.81, 1.47, 14.83], [-1.47, 3.9, 15.43], [-1.08, 0.83, 15.75], [-4.11, 4.26, 15.79], [-5.58, 4.98, 15.81], [-1.39, 1.36, 17.24], [-2.86, 2.08, 17.26], [-5.89, 5.51, 17.3], [-5.5, 2.44, 17.62], [-2.16, 4.87, 18.22], [-4.03, 2.46, 18.33], [-1.4, 0.21, 18.4], [-3.72, 3.95, 18.86], [-4.81, 5.73, 19.07], [-4.04, 1.31, 19.49], [-6.47, 5.06, 19.99], [-0.42, 0.64, 20.41], [-1.53, 2.43, 20.61], [-3.82, 6.17, 21.12], [-1.23, 3.92, 21.14], [-3.07, 1.5, 21.26], [-5.0, 3.93, 21.86], [-4.61, 0.81, 22.15], [-2.37, 4.33, 22.25], [-3.87, 5.03, 22.29], [-4.97, 1.28, 23.65], [-1.17, 2.11, 23.52], [-4.19, 5.54, 23.79], [-3.82, 2.39, 24.06], [-5.53, 5.05, 25.19], [-2.31, 2.48, 24.65], [-5.04, 0.13, 24.77], [-1.99, 4.0, 25.14], [-3.11, 5.9, 25.51], [-2.11, 1.41, 25.84], [-10.23, 5.27, 7.07], [-9.14, 0.52, 7.72], [-10.16, 2.44, 7.58], [-7.29, 6.35, 8.5], [-10.14, 4.02, 8.05], [-6.28, 1.72, 8.75], [-8.86, 4.19, 9.07], [-8.03, 1.09, 9.28], [-11.51, 3.98, 9.05], [-7.48, 5.01, 9.36], [-8.48, 1.4, 10.8], [-10.01, 2.02, 10.78], [-7.59, 5.38, 10.93], [-7.35, 2.47, 11.32], [-9.19, 4.83, 11.77], [-11.12, 2.44, 11.93], [-8.46, 0.18, 11.88], [-10.75, 3.92, 12.44], [-11.83, 5.7, 12.64], [-5.78, 1.28, 13.06], [-8.22, 5.03, 13.56], [-7.45, 0.61, 13.98], [-8.53, 2.39, 14.19], [-10.86, 6.12, 14.65], [-8.22, 3.88, 14.72], [-10.09, 1.47, 14.83], [-6.75, 3.9, 15.43], [-6.37, 0.83, 15.75], [-9.4, 4.26, 15.79], [-10.86, 4.98, 15.81], [-6.68, 1.36, 17.24], [-8.14, 2.08, 17.26], [-11.17, 5.51, 17.3], [-10.78, 2.44, 17.62], [-7.45, 4.87, 18.22], [-9.32, 2.46, 18.33], [-6.68, 0.21, 18.4], [-9.01, 3.95, 18.86], [-10.09, 5.73, 19.07], [-9.32, 1.31, 19.49], [-11.76, 5.06, 19.99], [-5.71, 0.64, 20.41], [-6.76, 2.42, 20.58], [-9.1, 6.15, 21.12], [-6.46, 3.9, 21.14], [-8.31, 1.52, 21.23], [-10.34, 3.95, 21.88], [-9.87, 0.89, 22.12], [-7.68, 4.23, 22.2], [-9.11, 4.98, 22.24], [-10.26, 1.41, 23.59], [-6.47, 1.95, 23.57], [-9.45, 5.44, 23.77], [-9.1, 2.48, 24.04], [-11.18, 4.94, 24.3], [-7.58, 2.45, 24.64], [-10.31, 0.21, 24.67], [-7.16, 3.89, 25.2], [-8.35, 5.58, 25.44], [-7.62, 1.28, 25.82], [-10.21, 2.01, 39.03], [-7.97, 1.61, 38.45], [-11.38, 6.3, 37.48], [-7.98, 1.55, 35.89], [-11.34, 6.31, 35.03], [-10.14, 2.06, 34.19], [-11.25, 6.39, 32.54], [-10.04, 2.12, 31.66], [-7.8, 1.74, 30.85], [-9.93, 2.07, 29.17], [-10.62, 4.18, 28.36], [-11.33, 6.28, 27.67], [-9.15, 5.87, 39.03], [-6.9, 5.47, 38.45], [-8.56, 3.73, 37.48], [-6.91, 5.41, 35.89], [-8.53, 3.74, 35.03], [-9.08, 5.92, 34.19], [-8.44, 3.82, 32.54], [-9.01, 6.0, 31.67], [-6.79, 5.59, 30.83], [-9.04, 6.07, 29.16], [-7.92, 1.55, 27.48], [-8.42, 3.9, 27.6], [-3.52, 0.73, 39.03], [-1.28, 0.33, 38.45], [-4.69, 5.01, 37.48], [-1.29, 0.27, 35.89], [-4.65, 5.02, 35.03], [-3.45, 0.78, 34.19], [-4.56, 5.1, 32.54], [-3.38, 0.84, 31.72], [-1.1, 0.44, 30.85], [-3.35, 0.82, 29.28], [-3.93, 2.98, 28.3], [-4.51, 5.12, 27.57], [-6.34, 3.3, 39.03], [-4.09, 2.9, 38.45], [-5.75, 1.16, 37.48], [-4.1, 2.84, 35.89], [-5.72, 1.16, 35.03], [-6.27, 3.35, 34.19], [-5.63, 1.25, 32.54], [-6.21, 3.43, 31.69], [-3.96, 3.0, 30.86], [-6.19, 3.43, 29.24], [-6.74, 5.53, 28.3], [-5.56, 1.3, 27.82], [-2.46, 4.58, 39.03], [-10.78, 4.19, 38.45], [-1.88, 2.44, 37.48], [-10.79, 4.12, 35.89], [-1.84, 2.45, 35.03], [-2.39, 4.63, 34.19], [-1.75, 2.53, 32.54], [-2.3, 4.69, 31.71], [-10.58, 4.29, 30.82], [-2.31, 4.61, 29.27], [-1.18, 0.39, 28.41], [-1.68, 2.56, 27.59]], "largest_force_eV_per_A": 0.038}, "run_times": ["structure search with the learned potential PET-MAD and D3 (180 atoms): 541 s on 16 vCPUs (AMD EPYC).", "r²SCAN+rVV10 potentials and edges of a bulk crystal in our DFT code (20 atoms): 7 s on 16 vCPUs (AMD EPYC).", "HSE06 band edges of a bulk crystal in our DFT code (20 atoms): 13 s on 16 vCPUs (AMD EPYC).", "r²SCAN+rVV10 relaxation of a slab in our DFT code, 3 runs (60 to 180 atoms): 104 to 748 s each on 16 vCPUs (Intel Xeon).", "r²SCAN+rVV10 single point of a slab in our DFT code (180 atoms): 320 s on 60 vCPUs (AMD EPYC).", "r²SCAN+rVV10 single point of a slab in our DFT code, 2 runs (60 to 120 atoms): 117 to 159 s each on 16 vCPUs (Intel Xeon)."]}